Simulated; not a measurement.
{"series": "Adsorption of the compounds MCp2 on chlorinated rutile TiO₂(110), with 2.6 terminal Cl and 2.6 bridging Cl per nm²", "what_changes": "the central atom M", "about": "These values are gathered from the members' own records, and the series may have further members that aren't given here. A pair of members is compared in the methods that have both. The methods disagree on it if two put it in opposite orders, each by more than any stated margin, and it's otherwise too close to tell if one is within that margin. Signs are counted likewise. A percentage is null where the mean size is within the margin. Agreement between methods doesn't show that they're right.", "quantities": [{"quantity": "adsorption energy, in eV", "methods_and_checks": ["Plane-wave PAW DFT, with one adsorbate in a periodic slab's cell. A learned potential proposed the poses, r²SCAN+rVV10 relaxed the best, and the other functionals took its lowest structure, which they relaxed again on metals and left as it was elsewhere, so another form may be lower in them. Each value is for the lowest structure found in which the adsorbate stays whole, counted from the clean slab and the free adsorbate, and is negative for binding. A member that reacted in every start, or in effect in its lowest structure, is missing. Reactions weren't searched for and no barrier was calculated, so a member with no remark on a lower product may be only metastable too. Members can also differ in their cell, as each one's coverage shows, and unlike surfaces in their slab's thickness and in how fully they're ended."], "members": [{"member": "MgCp2", "note": "0.9 per nm²; C bonded to the surface's Ti at 2.60 Å; its class is unchecked against measurements", "r²SCAN+rVV10": -1.01, "rev-vdW-DF2": -0.82, "RPBE-D3": -0.84, "HSE06-D3": -1.15, "ωB97M-V": -1.09}, {"member": "CoCp2", "note": "0.9 per nm²; no bond to the surface; this state may have a partly filled band, so its energy may depend more than usual on the coverage; its class is unchecked against measurements; its own record has a doubt", "r²SCAN+rVV10": -2.19, "rev-vdW-DF2": -2.16, "RPBE-D3": -2.17, "HSE06-D3": -1.86}, {"member": "RuCp2", "note": "0.9 per nm²; C partly bonded to the surface's Ti at 2.81 Å; its class is unchecked against measurements; its own record has a doubt", "r²SCAN+rVV10": -0.94, "rev-vdW-DF2": -0.79, "RPBE-D3": -0.83, "HSE06-D3": -1.06}], "agreement": {"margin": 0.05, "all methods": {"on_each_member's_sign": {"agree": 3, "disagree": 0}, "on_each_pair's_order": {"agree": 2, "disagree": 0, "too_close_to_tell": 1}}, "rev-vdW-DF2 against r²SCAN+rVV10": {"on_each_member's_sign": {"agree": 3, "disagree": 0}, "on_each_pair's_order": {"agree": 2, "disagree": 0, "too_close_to_tell": 1}, "mean_difference": 0.123, "mean_absolute_difference_as_percent_of_the_mean_size": 8.9, "mean_absolute_difference_in_changes_between_members_as_percent_of_their_mean_size": 12.8}, "RPBE-D3 against r²SCAN+rVV10": {"on_each_member's_sign": {"agree": 3, "disagree": 0}, "on_each_pair's_order": {"agree": 2, "disagree": 0, "too_close_to_tell": 1}, "mean_difference": 0.1, "mean_absolute_difference_as_percent_of_the_mean_size": 7.2, "mean_absolute_difference_in_changes_between_members_as_percent_of_their_mean_size": 12.0}, "HSE06-D3 against r²SCAN+rVV10": {"on_each_member's_sign": {"agree": 3, "disagree": 0}, "on_each_pair's_order": {"agree": 3, "disagree": 0}, "mean_difference": 0.0233, "mean_absolute_difference_as_percent_of_the_mean_size": 14.3, "mean_absolute_difference_in_changes_between_members_as_percent_of_their_mean_size": 37.6}}}]}